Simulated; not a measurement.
{"material": "R-3m MgAl₂Se₄(0001) on P6₃/mmc YSF(0001)", "family": "junctions of semiconductors and insulators", "design": {"substrate": "YSF", "film": "MgAl2Se4", "fit": 1}, "method": "One abrupt interface between two stoichiometric slabs in vacuum, at 0 K, with the film strained to the substrate. Indices are on the axes of each space group's standard setting. Each crystal was relaxed beforehand in r²SCAN+rVV10 in VASP. The learned potential PET-MAD ranked its faces and endings, and with D3 chose the arrangement, and but for magnetic metals and some other magnets set the film's thinning and inner displacements and each slab's far face, which DFT holds as they are. r²SCAN+rVV10 in our DFT code (PAW, 480 eV, dipole correction) relaxed up to 6 Å on each side of the interface, and the same atoms of each slab alone, for up to three pairs of endings. The values are those of the pair with the highest work of separation less the cost of its two cuts, which is the potential's less what the bare slabs gain in DFT. Band edges are those of the unstrained bulk crystals in HSE06, plus any spin–orbit shift from r²SCAN in VASP, lined up by the atoms' potentials in each slab's middle, and followed to the interface along any field there.", "check_against_measurements": {"summary": "The valence offsets were compared with published measurements on 103 pairs, whatever face was measured, and the conduction offsets on 40, many of them derived from measured gaps. They were 0.91 and 0.93 eV off (root mean square). Half of the valence offsets were within 0.38 eV, but 19 missed by over 1 eV, and the worst by 3.9 eV. Sorted afterwards, those with a face that is said to be made neutral by a partly filled plane, or with a warning of a field, did no better than predicting no change, and those with a gap of over 6 eV were about 1.2 eV off. The work and the dipole are unchecked. About a fifth of the library was added after this comparison: most of its magnets, ordered alloys and semimetals, every crystal of over 24 atoms, and those with Pr, Nd or a noble gas.", "properties": {"valence offset": {"bar": "missed, with a mean error in a change of 0.92 eV, against a bar of 0.35 and 1.76 for predicting no change", "least_change_taken_as_resolved": "0.95 eV"}, "conduction offset": {"bar": "missed, with a mean error in a change of 0.70 eV, against a bar of 0.35 and 1.42 for predicting no change", "least_change_taken_as_resolved": "0.95 eV"}}}, "known_limit": "Our DFT code often warns that a k-mesh, which is shifted off Γ, lacks the crystal's symmetry. For 107 bulk crystals with that warning, the HSE06 gaps were within 0.1 eV of VASP's. Its effect on the slabs is untested.", "warnings": ["Nothing tests how far the two crystals would react in time, or whether this interface could be grown. Other faces, endings or oxygen contents can give very different values."], "caution": "Some of these results are doubtful; see the notes after them.", "substrate": {"formula": "YSF", "space_group": "P6_3/mmc", "lattice_lengths_A": [4.027, 4.027, 16.708], "face": "(0001)", "cells_in_the_ending": 2, "outer_planes_before_relaxing": "YF₂, S₂ at 2.7 Å", "on_the_relaxed_bare_face": "each element's outermost atom lies at a depth of 0.0 Å for F, 1.0 Å for Y and 2.8 Å for S", "hse06_gap_eV": 3.53, "r2scan_rvv10_gap_without_spin_orbit_coupling_eV": 2.94, "spin_orbit_coupling_included": true, "bare_ionisation_energy_eV": 7.4, "bare_electron_affinity_eV": 3.87}, "film": {"formula": "MgAl2Se4", "space_group": "R-3m", "lattice_lengths_A": [3.874, 3.874, 38.571], "face": "(0001)", "cells_in_the_ending": 1, "outer_planes_before_relaxing": "Se, Al at 1.1 Å", "on_the_relaxed_bare_face": "each element's outermost atom lies at a depth of 0.0 Å for Se, 1.0 Å for Al and 4.7 Å for Mg", "note": "The lattice lengths are the unstrained crystal's, and the bare levels the strained film's.", "hse06_gap_eV": 1.96, "r2scan_rvv10_gap_without_spin_orbit_coupling_eV": 1.75, "spin_orbit_coupling_included": true, "bare_ionisation_energy_eV": 5.52, "bare_electron_affinity_eV": 3.57}, "fit": "2 cells of MgAl₂Se₄(0001) on 2 of YSF(0001), with [1-210] along [1-210], in 28.1 Å² and 64 atoms; the film is strained by +3.9% and +3.9% in the plane and −2.1% along its normal", "values": {"valence_offset_eV": 1.35, "conduction_offset_eV": -0.22, "work_of_separation_J_per_m2": 0.38, "shortest_distance_across_A": 3.0, "interface_dipole_eV": -0.53, "alignment": "straddling (type I), with the lower conduction edge in MgAl₂Se₄ and the higher valence edge in MgAl₂Se₄"}, "standard_errors": {}, "definitions": {"valence_offset_eV": "The film's valence edge less the substrate's.", "conduction_offset_eV": "The film's conduction edge less the substrate's.", "work_of_separation_J_per_m2": "The energy to part the interface into two relaxed slabs, with the film still strained.", "shortest_distance_across_A": "The shortest distance between an atom of the substrate and one of the film.", "interface_dipole_eV": "How far joining raises the film's levels against the substrate's, from where a common vacuum level puts them."}, "search": ["the learned potential PET-MAD, with D3's dispersion, relaxed 32 placings, and has a work of separation of 0.41 J/m² for this one", "YSF(0001) is made neutral by a partly filled outer plane, and ends, before relaxing and in 2 cells of its face, in YF₂, S₂ at 2.7 Å", "MgAl₂Se₄ ends, before relaxing and in one cell of its face, in Se, Al at 1.1 Å"], "other_endings": [], "bonding": "shortest distance across 3.00 Å (Al–F, the film's atom first); contacts within 1.17 times their covalent radii and 0.7 Å of both atoms' shortest: Se–Y 3.6 per nm² at 3.11 Å", "structure": {"cell_A": [[2.013, 3.487, 0.0], [-6.04, 3.487, 0.0], [0.0, 0.0, 64.0]], "symbols": "F Y F S S Y Y S S Y F F Y F F S S Y Y S S Y F F Y F F S S Y Y S S Y F F Se Al Se Mg Se Al Se Se Al Se Mg Se Al Se Se Al Se Mg Se Al Se Se Al Se Mg Se Al Se", "substrate_atoms": 36, "positions_from_the_learned_potential_A": [[-0.24, 0.14, 7.41], [-4.26, 4.78, 7.71], [-4.24, 2.47, 7.34], [0.03, 4.63, 10.28], [-4.04, 4.66, 10.22], [1.96, 3.52, 11.74], [-1.96, 3.45, 11.65], [0.0, 2.32, 13.14], [-2.01, 5.81, 13.14], [0.0, 2.32, 15.87], [0.0, 0.0, 15.87], [-2.01, 1.16, 15.87], [-2.01, 5.81, 15.87], [-2.01, 3.49, 15.87], [-4.03, 4.65, 15.87], [0.0, 2.32, 18.61], [-2.01, 5.81, 18.61], [0.0, 0.0, 20.05], [-2.01, 3.49, 20.05], [-2.01, 1.16, 21.49], [-4.03, 4.65, 21.49], [-2.01, 1.16, 24.23], [0.0, 0.0, 24.23], [0.0, 2.32, 24.23], [-4.03, 4.65, 24.23], [-2.01, 3.49, 24.23], [-2.01, 5.81, 24.23], [-0.09, 4.65, 27.0], [-3.99, 4.58, 26.96], [1.97, 3.47, 28.32], [-2.02, 3.44, 28.51], [0.04, 2.25, 29.85], [-2.13, 5.83, 29.94], [-4.21, 4.7, 31.79], [-2.67, 3.8, 32.76], [-3.79, 6.79, 32.34], [-0.62, 2.61, 56.66], [1.4, 3.77, 55.67], [1.4, 3.78, 53.38], [-0.62, 2.61, 51.99], [-4.64, 4.94, 50.6], [-0.62, 4.94, 48.31], [-0.62, 2.62, 47.32], [-4.64, 4.94, 44.06], [-0.62, 2.62, 43.07], [-0.62, 2.62, 40.78], [-0.62, 4.94, 39.39], [1.4, 3.78, 38.06], [1.33, 3.82, 35.77], [-0.58, 4.92, 34.71], [-2.63, 6.09, 56.66], [-2.63, 3.77, 55.67], [-2.63, 3.78, 53.38], [-2.63, 6.1, 51.99], [-0.62, 4.94, 50.6], [-4.64, 4.94, 48.31], [-2.63, 6.1, 47.32], [-0.62, 4.94, 44.06], [-2.63, 6.1, 43.07], [-2.63, 6.1, 40.78], [-4.64, 4.94, 39.39], [-2.63, 3.77, 37.97], [-2.57, 3.75, 35.65], [-4.69, 4.97, 34.86]], "relaxed_positions_A": [[-0.24, 0.14, 7.41], [-4.26, 4.78, 7.71], [-4.24, 2.47, 7.34], [0.03, 4.63, 10.28], [-4.04, 4.66, 10.22], [1.96, 3.52, 11.74], [-1.96, 3.45, 11.65], [0.0, 2.32, 13.14], [-2.01, 5.81, 13.14], [0.0, 2.32, 15.87], [0.0, 0.0, 15.87], [-2.01, 1.16, 15.87], [-2.01, 5.81, 15.87], [-2.01, 3.49, 15.87], [-4.03, 4.65, 15.87], [0.0, 2.32, 18.61], [-2.01, 5.81, 18.61], [0.0, 0.0, 20.05], [-2.01, 3.49, 20.05], [-2.01, 1.16, 21.49], [-4.03, 4.65, 21.49], [-2.01, 1.16, 24.23], [0.0, 0.0, 24.23], [0.0, 2.32, 24.23], [-4.03, 4.65, 24.23], [-2.01, 3.49, 24.23], [-2.01, 5.81, 24.23], [-0.09, 4.68, 26.99], [-3.99, 4.6, 26.95], [1.97, 3.49, 28.3], [-2.02, 3.47, 28.5], [0.04, 2.27, 29.82], [-2.14, 5.86, 29.93], [-4.23, 4.73, 31.79], [-2.67, 3.82, 32.68], [-3.81, 6.81, 32.33], [-0.59, 2.6, 56.68], [1.43, 3.76, 55.68], [1.43, 3.77, 53.39], [-0.59, 2.61, 52.0], [-4.61, 4.93, 50.62], [-0.59, 4.93, 48.33], [-0.59, 2.61, 47.34], [-4.62, 4.93, 44.07], [-0.59, 2.61, 43.09], [-0.59, 2.61, 40.8], [-0.59, 4.93, 39.41], [1.43, 3.77, 38.06], [1.38, 3.81, 35.77], [-0.55, 4.92, 34.7], [-2.6, 6.09, 56.68], [-2.6, 3.76, 55.68], [-2.6, 3.77, 53.39], [-2.6, 6.1, 52.0], [-0.59, 4.93, 50.62], [-4.62, 4.93, 48.33], [-2.6, 6.1, 47.34], [-0.59, 4.93, 44.07], [-2.6, 6.1, 43.09], [-2.6, 6.1, 40.8], [-4.62, 4.93, 39.41], [-2.6, 3.77, 37.99], [-2.53, 3.74, 35.68], [-4.64, 4.96, 34.86]], "largest_force_eV_per_A": 0.014}, "notes_on_the_results": {"warnings": ["YSF's bare levels, and so the dipole, are those of its partly filled plane, and may be far from a real surface's. So may the line-up, where the crystals hardly bond.", "The joined cell has rearranged, moving an atom of Y in YSF by 2.6 Å, and another search could end elsewhere.", "Alone, the slab of YSF has rearranged, moving an atom of Y by 2.5 Å, much as in the joined cell. Its bare levels are that slab's, and the work is measured against it."]}, "run_times": ["structure search with the learned potential PET-MAD and D3 (64 atoms): 216 s on 16 vCPUs (AMD EPYC).", "r²SCAN+rVV10 potentials and edges of a bulk crystal in our DFT code, 2 runs (7 to 12 atoms): 7 to 10 s each on 16 vCPUs (AMD EPYC).", "HSE06 band edges of a bulk crystal in our DFT code, 2 runs (7 to 12 atoms): 9 to 10 s each on 16 vCPUs (AMD EPYC).", "r²SCAN+rVV10 relaxation of a slab in our DFT code, 3 runs (28 to 64 atoms): 31 to 277 s each on 16 vCPUs (Intel Xeon).", "r²SCAN+rVV10 single point of a slab in our DFT code, 3 runs (28 to 64 atoms): 35 to 249 s each on 16 vCPUs (Intel Xeon)."]}